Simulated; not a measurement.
{"series": "Wet etching by HF₂⁻, with 1 further water molecule: MH₂ with two M′H₃ groups, one of which leaves", "what_changes": "the elements M and M′", "about": "These values are gathered from the members' own records, and the series may have further members that aren't given here. A pair of members is compared in the methods that have both. The methods disagree on it if two put it in opposite orders, each by more than any stated margin, and it's otherwise too close to tell if one is within that margin. Signs are counted likewise. A percentage is null where the mean size is within the margin. Agreement between methods doesn't show that they're right.", "quantities": [{"quantity": "the free-energy barrier at 25 °C, in kJ/mol, as the largest rise from the separate reactants, their complex or an intermediate", "methods_and_checks": ["Each cluster is a free molecule, whose name gives the bond that breaks after a dash, or as atoms 1 and 2 of its SMILES, and one step's rate isn't a film's etch rate. The functionals' values are def2-TZVPD single points by PySCF 2.15.1, in SMD water unless another continuum is named, on B3LYP-D4's structures, which a learned potential proposed, and with B3LYP-D4's vibrations. Any CCSD(T) is Psi4 1.11's DLPNO, with MP2's correction to the basis limit and ωB97M-V's solvation. The separate reactants are the cluster alone, and the etchant with its waters, each at 1 mol/L but for water, which is pure. Every method's barrier is along the path whose top is the lowest found by ωB97M-V, though it may start from a minimum beside that path, and every method's highest free energy is on that same path, which needn't be the lowest by the other methods. These calculations missed their check against measurements. ωB97M-V's barriers are 13 kJ/mol (17%) off on average for molecules in water, and order 49 of 53 clearly different pairs rightly, but its differences are about as far off as the measured ones are large. Against films' etch rates it's 27 kJ/mol (30%) off for Si, Ge and their compounds, and 44 (54%) too low for metals' oxides. It orders only 24 of 35 clear pairs of films rightly, and wrongly makes nitride faster than silica in dilute HF, and Ge slower than Si in H₂O₂.", "The continuum alone hydrates a small ion too weakly, so with few waters the separate reactants lie too high, by tens of kJ/mol where there are none, and the levels above them are too low. The barrier can still be much higher, with so little water to carry a proton or hydrate the group that leaves."], "members": [{"member": "SiH₂(SiH₃)–SiH₃", "note": "Associative.", "ωB97M-V": 109.0, "PBE0-D3(BJ)": 115.1, "r²SCAN-D4": 101.7, "LC-ωPBE-D3(BJ)": 125.0, "CCSD(T)": 122.7, "ωB97M-V in C-PCM": 105.7}, {"member": "SiH₂(GeH₃)–GeH₃", "note": "Associative. Its record lists a doubt.", "ωB97M-V": 96.7, "PBE0-D3(BJ)": 101.7, "r²SCAN-D4": 87.1, "LC-ωPBE-D3(BJ)": 111.0, "CCSD(T)": 106.2, "ωB97M-V in C-PCM": 95.6}, {"member": "GeH₂(SiH₃)–SiH₃", "note": "Direct.", "ωB97M-V": 154.4, "PBE0-D3(BJ)": 162.5, "r²SCAN-D4": 152.8, "LC-ωPBE-D3(BJ)": 169.6, "CCSD(T)": 172.3, "ωB97M-V in C-PCM": 159.7}, {"member": "GeH₂(GeH₃)–GeH₃", "note": "Direct. Its record lists a doubt.", "ωB97M-V": 141.0, "PBE0-D3(BJ)": 151.4, "r²SCAN-D4": 143.8, "LC-ωPBE-D3(BJ)": 160.3, "ωB97M-V in C-PCM": 147.6}], "agreement": {"margin": 4.0, "all methods": {"on_each_member's_sign": {"agree": 4, "disagree": 0}, "on_each_pair's_order": {"agree": 6, "disagree": 0}}, "PBE0-D3(BJ) against ωB97M-V": {"on_each_member's_sign": {"agree": 4, "disagree": 0}, "on_each_pair's_order": {"agree": 6, "disagree": 0}, "mean_difference": 7.4, "mean_absolute_difference_as_percent_of_the_mean_size": 5.9, "mean_absolute_difference_in_changes_between_members_as_percent_of_their_mean_size": 8.9}, "r²SCAN-D4 against ωB97M-V": {"on_each_member's_sign": {"agree": 4, "disagree": 0}, "on_each_pair's_order": {"agree": 6, "disagree": 0}, "mean_difference": -3.92, "mean_absolute_difference_as_percent_of_the_mean_size": 4.3, "mean_absolute_difference_in_changes_between_members_as_percent_of_their_mean_size": 20.9}, "LC-ωPBE-D3(BJ) against ωB97M-V": {"on_each_member's_sign": {"agree": 4, "disagree": 0}, "on_each_pair's_order": {"agree": 6, "disagree": 0}, "mean_difference": 16.2, "mean_absolute_difference_as_percent_of_the_mean_size": 12.9, "mean_absolute_difference_in_changes_between_members_as_percent_of_their_mean_size": 7.7}, "ωB97M-V in C-PCM against ωB97M-V": {"on_each_member's_sign": {"agree": 4, "disagree": 0}, "on_each_pair's_order": {"agree": 6, "disagree": 0}, "mean_difference": 1.87, "mean_absolute_difference_as_percent_of_the_mean_size": 3.3, "mean_absolute_difference_in_changes_between_members_as_percent_of_their_mean_size": 17.6}, "CCSD(T) against ωB97M-V": {"on_each_member's_sign": {"agree": 3, "disagree": 0}, "on_each_pair's_order": {"agree": 3, "disagree": 0}, "mean_difference": 13.7, "mean_absolute_difference_as_percent_of_the_mean_size": 11.4, "mean_absolute_difference_in_changes_between_members_as_percent_of_their_mean_size": 14.6}}}, {"quantity": "the path's highest free energy above the separate reactants at 25 °C, in kJ/mol", "methods_and_checks": ["Each cluster is a free molecule, whose name gives the bond that breaks after a dash, or as atoms 1 and 2 of its SMILES, and one step's rate isn't a film's etch rate. The functionals' values are def2-TZVPD single points by PySCF 2.15.1, in SMD water unless another continuum is named, on B3LYP-D4's structures, which a learned potential proposed, and with B3LYP-D4's vibrations. Any CCSD(T) is Psi4 1.11's DLPNO, with MP2's correction to the basis limit and ωB97M-V's solvation. The separate reactants are the cluster alone, and the etchant with its waters, each at 1 mol/L but for water, which is pure. Every method's barrier is along the path whose top is the lowest found by ωB97M-V, though it may start from a minimum beside that path, and every method's highest free energy is on that same path, which needn't be the lowest by the other methods. These calculations missed their check against measurements. ωB97M-V's barriers are 13 kJ/mol (17%) off on average for molecules in water, and order 49 of 53 clearly different pairs rightly, but its differences are about as far off as the measured ones are large. Against films' etch rates it's 27 kJ/mol (30%) off for Si, Ge and their compounds, and 44 (54%) too low for metals' oxides. It orders only 24 of 35 clear pairs of films rightly, and wrongly makes nitride faster than silica in dilute HF, and Ge slower than Si in H₂O₂.", "The continuum alone hydrates a small ion too weakly, so with few waters the separate reactants lie too high, by tens of kJ/mol where there are none, and the levels above them are too low. The barrier can still be much higher, with so little water to carry a proton or hydrate the group that leaves."], "members": [{"member": "SiH₂(SiH₃)–SiH₃", "ωB97M-V": 109.0, "PBE0-D3(BJ)": 115.1, "r²SCAN-D4": 101.7, "LC-ωPBE-D3(BJ)": 125.0, "CCSD(T)": 122.7, "ωB97M-V in C-PCM": 105.7}, {"member": "SiH₂(GeH₃)–GeH₃", "ωB97M-V": 96.7, "PBE0-D3(BJ)": 101.7, "r²SCAN-D4": 87.1, "LC-ωPBE-D3(BJ)": 111.0, "CCSD(T)": 106.2, "ωB97M-V in C-PCM": 95.6}, {"member": "GeH₂(SiH₃)–SiH₃", "ωB97M-V": 154.4, "PBE0-D3(BJ)": 162.5, "r²SCAN-D4": 152.8, "LC-ωPBE-D3(BJ)": 169.6, "CCSD(T)": 172.3, "ωB97M-V in C-PCM": 159.7}, {"member": "GeH₂(GeH₃)–GeH₃", "ωB97M-V": 141.0, "PBE0-D3(BJ)": 151.4, "r²SCAN-D4": 143.8, "LC-ωPBE-D3(BJ)": 160.3, "ωB97M-V in C-PCM": 147.6}], "agreement": {"margin": 4.0, "all methods": {"on_each_member's_sign": {"agree": 4, "disagree": 0}, "on_each_pair's_order": {"agree": 6, "disagree": 0}}, "PBE0-D3(BJ) against ωB97M-V": {"on_each_member's_sign": {"agree": 4, "disagree": 0}, "on_each_pair's_order": {"agree": 6, "disagree": 0}, "mean_difference": 7.4, "mean_absolute_difference_as_percent_of_the_mean_size": 5.9, "mean_absolute_difference_in_changes_between_members_as_percent_of_their_mean_size": 8.9}, "r²SCAN-D4 against ωB97M-V": {"on_each_member's_sign": {"agree": 4, "disagree": 0}, "on_each_pair's_order": {"agree": 6, "disagree": 0}, "mean_difference": -3.92, "mean_absolute_difference_as_percent_of_the_mean_size": 4.3, "mean_absolute_difference_in_changes_between_members_as_percent_of_their_mean_size": 20.9}, "LC-ωPBE-D3(BJ) against ωB97M-V": {"on_each_member's_sign": {"agree": 4, "disagree": 0}, "on_each_pair's_order": {"agree": 6, "disagree": 0}, "mean_difference": 16.2, "mean_absolute_difference_as_percent_of_the_mean_size": 12.9, "mean_absolute_difference_in_changes_between_members_as_percent_of_their_mean_size": 7.7}, "ωB97M-V in C-PCM against ωB97M-V": {"on_each_member's_sign": {"agree": 4, "disagree": 0}, "on_each_pair's_order": {"agree": 6, "disagree": 0}, "mean_difference": 1.87, "mean_absolute_difference_as_percent_of_the_mean_size": 3.3, "mean_absolute_difference_in_changes_between_members_as_percent_of_their_mean_size": 17.6}, "CCSD(T) against ωB97M-V": {"on_each_member's_sign": {"agree": 3, "disagree": 0}, "on_each_pair's_order": {"agree": 3, "disagree": 0}, "mean_difference": 13.7, "mean_absolute_difference_as_percent_of_the_mean_size": 11.4, "mean_absolute_difference_in_changes_between_members_as_percent_of_their_mean_size": 14.6}}}]}